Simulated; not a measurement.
{"formula": "FrScF4", "space_group": "Cmcm", "property": "orbital make-up of the electronic states", "method": {"name": "r²SCAN, with Löwdin's projections of the states", "program": "our DFT code", "known_error": "In our tests on 61 crystals, our DFT code and VASP agreed within 0.05 eV on a centre and 1 point on a share nine times in ten, but another choice of orbitals often changes a share by 10 to 60% of itself, and typically moves a centre by 0.1 eV, or by 0.3 for an early metal's d and 0.7 for a metal's p."}, "notes": ["Our DFT code projects the states on free atoms' orbitals, made orthogonal by Löwdin's method, and our own script averages over energy, so counts and shares are approximate.", "A shell's centre is the mean energy of the middle 80% of its filled states, over all its element's atoms, and its marks are the means around their 10% and 90% points. Its count includes its share of the bonds, so a formally empty shell has one too.", "What a shell has below the lowest energy that is counted, as in the 2s bands of N, O and F, is left out, so its count can be short.", "Energies are from the valence-band top, and states are counted down to −12 eV. A shell may have gaps between its marks, so its centre is a mean and needn't be a level. Weight in a distant band can pull a mark far out, and the centre too.", "The shares of the highest filled and the lowest empty state are means over any states that are degenerate with them. Those within 0.3 eV can differ, since a flatter band nearby can outweigh that state.", "The rest of the states lies in shells that aren't named, such as most elements' outer s, or in no orbital, as between the atoms. Most metals' empty p shells aren't projected on, so their neighbours' counts and shares take in part of that weight.", "The d shell of Sc is wide enough to take in part of the neighbours' states, so its weight in the filled states can be too high.", "The values leave out spin–orbit coupling.", "The remaining notes are on the crystal's structure and ground state.", "Nearly all the compounds of Fr from which the hull is built are copies of like elements' compounds, so a missing competing phase is likelier than usual.", "The gap of a halide in r²SCAN is typically 25 to 35% too narrow, by our tests.", "With spin–orbit coupling a gap in r²SCAN is usually too narrow, so it needn't be nearer the real one than the gap without."], "values": {"filled_shells": {"Sc 3d": {"electrons_per_atom": 1.0, "centre_eV": -2.13, "lower_mark_eV": -3.3, "upper_mark_eV": -0.9}, "F 2p": {"electrons_per_atom": 5.6, "centre_eV": -1.28, "lower_mark_eV": -2.9, "upper_mark_eV": -0.2}}, "shares_within_0.3_eV_of_the_valence_band_top_percent": {"F 2p": 89, "Sc 3d": 1, "the rest": 11}, "shares_within_0.3_eV_of_the_conduction_band_bottom_percent": {"Sc 3d": 98, "F 2p": 2}, "shares_of_the_highest_filled_state_percent": {"F 2p": 89, "Sc 3d": 1, "the rest": 11}, "shares_of_the_lowest_empty_state_percent": {"Sc 3d": 100}}, "structure": {"cell": {"a": 4.124, "b": 14.364, "c": 8.201}, "sites": [["Fr", "4c", 0, 0.2912, 0.25], ["Sc", "4a", 0, 0, 0], ["F", "4b", 0, 0.5, 0], ["F", "4c", 0, -0.0042, 0.25], ["F", "8f", 0, 0.1373, 0.5019]], "relaxed_in": "r²SCAN", "starting_structure": "a guess, made by putting other elements into another crystal's structure, with its cell estimated from like compounds, by learned potentials and a fit to DFT's volumes"}, "ground_state": {"method": "r²SCAN", "program": "our DFT code", "energy_above_hull_meV_per_atom": 4, "magnetic_order": "none"}, "run_times": {"this_property": ["Our DFT code, r²SCAN single point with density of states (12 atoms, 147 k-points, 1,372-point k-mesh for the density of states): 18 s on 16 vCPUs (AMD EPYC)."]}}